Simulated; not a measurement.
{"series": "Pairs of Si on a site of Al with a defect on a site of O in rhombohedral LaAlO3, at the charge +1", "what_changes": "the partner", "about": "These values are gathered from the members' own records, and the series may have further members that aren't given here. A pair of members is compared in the methods that have both. The methods disagree on it if two put it in opposite orders, each by more than any stated margin, and it's otherwise too close to tell if one is within that margin. Signs are counted likewise. A percentage is null where the mean size is within the margin. Agreement between methods doesn't show that they're right.", "quantities": [{"quantity": "the relaxation volume with the Fermi level tied to the conduction band's edge, in Å³", "methods_and_checks": ["Plane-wave PAW DFT, from supercells' stresses, with each method on its own lattice. Against measurements, and as a share of their mean size, HSE06 missed the volumes of 12 dopants in Si, Ge, GaAs and diamond by 20% on average, the pressure shifts of 16 levels in Si, Ge, GaAs and InP by 19%, and the traceless dipoles of 6 defects in Si and diamond by 26%, with every clear sign right. Most of those levels' shifts are largely the band's own. No other host was checked, and so no oxide or nitride."], "members": [{"member": "N on a site of O", "HSE06": -3.8, "DD-r²SCAN": -3.6, "r²SCAN": -3.3}, {"member": "a vacancy of O", "HSE06": -6.4, "DD-r²SCAN": -6.2, "r²SCAN": -5.7}], "agreement": {"margin": 0.7, "all methods": {"on_each_member's_sign": {"agree": 2, "disagree": 0}, "on_each_pair's_order": {"agree": 1, "disagree": 0}}, "DD-r²SCAN against HSE06": {"on_each_member's_sign": {"agree": 2, "disagree": 0}, "on_each_pair's_order": {"agree": 1, "disagree": 0}, "mean_difference": 0.2, "mean_absolute_difference_as_percent_of_the_mean_size": 3.9, "mean_absolute_difference_in_changes_between_members_as_percent_of_their_mean_size": 0.0}, "r²SCAN against HSE06": {"on_each_member's_sign": {"agree": 2, "disagree": 0}, "on_each_pair's_order": {"agree": 1, "disagree": 0}, "mean_difference": 0.6, "mean_absolute_difference_as_percent_of_the_mean_size": 11.8, "mean_absolute_difference_in_changes_between_members_as_percent_of_their_mean_size": 7.7}}}]}